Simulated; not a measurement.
{"formula": "Ta3Ru4Zn", "space_group": "P4/mmm", "property": "Bader charges", "method": {"name": "r²SCAN, with Bader's analysis of the density", "program": "our DFT code", "known_error": "In our tests on over 100 crystals, our DFT code's and VASP's mean charges of an element differed by 0.01 e in the median, and by about 0.3 e at most, in perchlorates, where our DFT code's match a calculation with all the electrons."}, "notes": ["A Bader charge is not an oxidation state: in a salt it's usually smaller, and in an alloy it also counts how the atoms share the space.", "Our own script averages the atoms' charges, and gives any maximum of the density on a bond between two like atoms of a non-metal or metalloid to those atoms.", "Electrons between the atoms, as in an electride, count as an atom's unless the density has a maximum there.", "The values leave out spin–orbit coupling."], "structure": {"cell": {"a": 4.406, "c": 6.211}, "sites": [["Ta", "1a", 0, 0, 0], ["Ta", "1b", 0, 0, 0.5], ["Ta", "1c", 0.5, 0.5, 0], ["Ru", "4i", 0, 0.5, 0.2515], ["Zn", "1d", 0.5, 0.5, 0.5]], "relaxed_in": "r²SCAN", "starting_structure": "a guess, made by putting other elements into another crystal's structure, and relaxing or resizing it with learned potentials"}, "values": {"mean_charges_e": {"Ta": 1.29, "Ru": -1.04, "Zn": 0.28}, "mean_basin_volumes_Å3": {"Ta": 13.0, "Ru": 17.6, "Zn": 11.3}}, "ground_state": {"method": "r²SCAN", "program": "our DFT code", "energy_above_hull_meV_per_atom": 0, "magnetic_order": "none"}, "run_times": {"this_property": ["Our DFT code, r²SCAN single point with Bader charges (8 atoms, 720 k-points): 37 s on 4 vCPUs (AMD EPYC)."]}}